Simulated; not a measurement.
{"series": "Mn clusters on hydroxylated monoclinic HfO₂(-111), with 2.3 terminal OH and 2.3 bridging OH per nm²", "what_changes": "the number of atoms", "about": "These values are gathered from the members' own records, and the series may have further members that aren't given here. A pair of members is compared in the methods that have both. The methods disagree on it if two put it in opposite orders, each by more than any stated margin, and it's otherwise too close to tell if one is within that margin. Signs are counted likewise. A percentage is null where the mean size is within the margin. Agreement between methods doesn't show that they're right.", "quantities": [{"quantity": "heaped less flat, for the whole cluster (positive if flat is lower), in eV", "methods_and_checks": ["Slab DFT in our DFT code, on the lowest flat and heaped clusters that a search with learned potentials and DFT found. Each semilocal method relaxed those, and any hybrid's or VASP's values are single points. A positive binding is a gain. One that breaks or much stretches a bond of the slab counts as reacted, and is used only where no other was found, or where most clusters react. A cluster is heaped if an atom sits on top of others, or stands over 1.2 Å above one and clearly further from the slab, so an upright one counts. Any other is called flat, and can be tilted, puckered or even three-dimensional. Either may be a saddle. This method missed our own marks against measurements. In r²SCAN+rVV10, dimers' binding on metals had a median error of 47% (0.09 eV; always guessing the measured median gives 34%), too strong in 6 of 14, with the right sign in 10 of 11 changes over 0.1 eV. Lone atoms' binding, nearly all on metals, had a median error of 26% (0.53 eV; always guessing the measured median gives 15%), too strong in 21 of 26, with the right sign in 48 of 62 changes over 0.1 eV. Whether the flat cluster of six is the lower gave the observed wetting in 50 of 59 pairs, and wrongly said 'wets' in 9 and 'does not wet' in 0, while guessing that metals alone are wetted gets 50. No nitride, silica or passivated face was among these. The search can miss a form's lowest cluster, and the slab, its mesh or a sheet's cell can be too small. A search of twice the effort from another seed, on 25 random pairs whose surface mostly stays intact, ended over 0.1 eV lower for 8 of 129 structures and as much higher for 1 (by at most 1.2 eV, or 11% of that one's binding against free atoms). It found 6 forms that the first hadn't, and missed 3. With a denser mesh (and a metal one layer thicker) or a wider sheet, the binding per atom of 12 clusters of four against free atoms moved by at most 0.09 eV (2%). Heaped less flat moved by at most 0.11 eV (10% of its mean size), but for one case whose new search missed the lowest heap, by 2.0 eV."], "members": [{"member": "2 atoms", "note": "Its own record lists doubts.", "r²SCAN+rVV10": 2.1, "HSE06+D3(BJ)": 1.69}, {"member": "3 atoms", "note": "Its own record lists doubts.", "r²SCAN+rVV10": 0.75, "rev-vdW-DF2": 0.65}, {"member": "4 atoms", "note": "A reacted structure lies 1.3 eV lower in r²SCAN+rVV10. Its own record lists doubts.", "r²SCAN+rVV10": 0.09, "HSE06+D3(BJ)": 0.13}, {"member": "5 atoms", "note": "A reacted structure lies 1.0 eV lower in r²SCAN+rVV10. Its own record lists doubts.", "r²SCAN+rVV10": -0.24, "rev-vdW-DF2": -1.11}, {"member": "6 atoms", "note": "Its flat form's atoms differ in height by 0.9 Å, so that form isn't a level layer. A reacted structure lies 0.8 eV lower in r²SCAN+rVV10. Its own record lists doubts.", "r²SCAN+rVV10": -0.67, "PBEsol": -0.36, "HSE06+D3(BJ)": -0.3}], "agreement": {"margin": 0.05, "all methods": {"on_each_member's_sign": {"agree": 5, "disagree": 0}, "on_each_pair's_order": {"agree": 4, "disagree": 0}}, "HSE06+D3(BJ) against r²SCAN+rVV10": {"on_each_member's_sign": {"agree": 3, "disagree": 0}, "on_each_pair's_order": {"agree": 3, "disagree": 0}, "mean_difference": 0.0, "mean_absolute_difference_as_percent_of_the_mean_size": 28.7, "mean_absolute_difference_in_changes_between_members_as_percent_of_their_mean_size": 28.2}, "rev-vdW-DF2 against r²SCAN+rVV10": {"on_each_member's_sign": {"agree": 2, "disagree": 0}, "on_each_pair's_order": {"agree": 1, "disagree": 0}, "mean_difference": -0.485, "mean_absolute_difference_as_percent_of_the_mean_size": 98.0, "mean_absolute_difference_in_changes_between_members_as_percent_of_their_mean_size": 77.8}}}, {"quantity": "binding of the last atom, against a lone adatom, in eV", "methods_and_checks": ["Slab DFT in our DFT code, on the lowest flat and heaped clusters that a search with learned potentials and DFT found. Each semilocal method relaxed those, and any hybrid's or VASP's values are single points. A positive binding is a gain. One that breaks or much stretches a bond of the slab counts as reacted, and is used only where no other was found, or where most clusters react. A cluster is heaped if an atom sits on top of others, or stands over 1.2 Å above one and clearly further from the slab, so an upright one counts. Any other is called flat, and can be tilted, puckered or even three-dimensional. Either may be a saddle. This method missed our own marks against measurements. In r²SCAN+rVV10, dimers' binding on metals had a median error of 47% (0.09 eV; always guessing the measured median gives 34%), too strong in 6 of 14, with the right sign in 10 of 11 changes over 0.1 eV. Lone atoms' binding, nearly all on metals, had a median error of 26% (0.53 eV; always guessing the measured median gives 15%), too strong in 21 of 26, with the right sign in 48 of 62 changes over 0.1 eV. Whether the flat cluster of six is the lower gave the observed wetting in 50 of 59 pairs, and wrongly said 'wets' in 9 and 'does not wet' in 0, while guessing that metals alone are wetted gets 50. No nitride, silica or passivated face was among these. The search can miss a form's lowest cluster, and the slab, its mesh or a sheet's cell can be too small. A search of twice the effort from another seed, on 25 random pairs whose surface mostly stays intact, ended over 0.1 eV lower for 8 of 129 structures and as much higher for 1 (by at most 1.2 eV, or 11% of that one's binding against free atoms). It found 6 forms that the first hadn't, and missed 3. With a denser mesh (and a metal one layer thicker) or a wider sheet, the binding per atom of 12 clusters of four against free atoms moved by at most 0.09 eV (2%). Heaped less flat moved by at most 0.11 eV (10% of its mean size), but for one case whose new search missed the lowest heap, by 2.0 eV."], "members": [{"member": "2 atoms", "note": "Its own record lists doubts.", "r²SCAN+rVV10": 1.01, "PBEsol": 1.12, "rev-vdW-DF2": 1.11, "HSE06+D3(BJ)": 1.02}, {"member": "3 atoms", "note": "Its own record lists doubts.", "r²SCAN+rVV10": 0.39, "rev-vdW-DF2": 0.86}, {"member": "4 atoms", "note": "A reacted structure lies 1.3 eV lower in r²SCAN+rVV10. Its own record lists doubts.", "r²SCAN+rVV10": 0.96}, {"member": "5 atoms", "note": "A reacted structure lies 1.0 eV lower in r²SCAN+rVV10. Its own record lists doubts.", "r²SCAN+rVV10": 0.68}, {"member": "6 atoms", "note": "Its flat form's atoms differ in height by 0.9 Å, so that form isn't a level layer. A reacted structure lies 0.8 eV lower in r²SCAN+rVV10. Its own record lists doubts.", "r²SCAN+rVV10": 1.09, "rev-vdW-DF2": 1.69}], "agreement": {"margin": 0.05, "all methods": {"on_each_member's_sign": {"agree": 3, "disagree": 0}, "on_each_pair's_order": {"agree": 3, "disagree": 0}}, "rev-vdW-DF2 against r²SCAN+rVV10": {"on_each_member's_sign": {"agree": 3, "disagree": 0}, "on_each_pair's_order": {"agree": 3, "disagree": 0}, "mean_difference": 0.39, "mean_absolute_difference_as_percent_of_the_mean_size": 47.0, "mean_absolute_difference_in_changes_between_members_as_percent_of_their_mean_size": 71.4}}}]}